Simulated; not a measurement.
{"series": "Adsorption of fluorinating gases on bare β-Ga₂O₃(010)", "what_changes": "the gas", "about": "These values are gathered from the members' own records, and the series may have further members that aren't given here. A pair of members is compared in the methods that have both. The methods disagree on it if two put it in opposite orders, each by more than any stated margin, and it's otherwise too close to tell if one is within that margin. Signs are counted likewise. A percentage is null where the mean size is within the margin. Agreement between methods doesn't show that they're right.", "quantities": [{"quantity": "adsorption energy, in eV", "methods_and_checks": ["Plane-wave PAW DFT, with one adsorbate in a periodic slab's cell. A learned potential proposed the poses, r²SCAN+rVV10 relaxed the best, and the other functionals took its lowest structure, which they relaxed again on metals and left as it was elsewhere, so another form may be lower in them. Each value is for the lowest structure found in which the adsorbate stays whole, counted from the clean slab and the free adsorbate, and is negative for binding. A member that reacted in every start, or in effect in its lowest structure, is missing. Reactions weren't searched for and no barrier was calculated, so a member with no remark on a lower product may be only metastable too. Members can also differ in their cell, as each one's coverage shows, and unlike surfaces in their slab's thickness and in how fully they're ended."], "members": [{"member": "F2", "note": "0.7 per nm²; F partly bonded to the surface's Ga at 2.36 Å; counted from a metastable form of the clean slab; the search also met a lower product of a reaction, at -5.90 eV in r²SCAN+rVV10; that product may have a partly filled band, so its energy may depend more than usual on the coverage; its class is unchecked against measurements", "r²SCAN+rVV10": -0.24, "rev-vdW-DF2": -0.17, "RPBE-D3": -0.06, "HSE06-D3": -0.03, "ωB97M-V": -0.08}, {"member": "NF3", "note": "0.7 per nm²; N partly bonded to the surface's Ga at 2.44 Å; counted from a metastable form of the clean slab; the search also met a lower product of a reaction, at -7.70 eV in r²SCAN+rVV10; its class is unchecked against measurements", "r²SCAN+rVV10": -0.53, "rev-vdW-DF2": -0.31, "RPBE-D3": -0.13, "HSE06-D3": -0.36, "ωB97M-V": -0.48}, {"member": "SF6", "note": "0.7 per nm²; F partly bonded to the surface's Ga at 2.46 Å; counted from a metastable form of the clean slab; its class is unchecked against measurements", "r²SCAN+rVV10": -0.47, "rev-vdW-DF2": -0.26, "RPBE-D3": -0.17, "HSE06-D3": -0.35, "ωB97M-V": -0.44}, {"member": "ClF3", "note": "0.7 per nm²; F bonded to the surface's Ga at 2.07 Å; counted from a metastable form of the clean slab; the search also met a lower product of a reaction, at -6.55 eV in r²SCAN+rVV10; that product may have a partly filled band, so its energy may depend more than usual on the coverage; its class is unchecked against measurements", "r²SCAN+rVV10": -1.34, "rev-vdW-DF2": -1.1, "RPBE-D3": -0.75, "HSE06-D3": -0.88, "ωB97M-V": -0.96}, {"member": "XeF2", "note": "0.7 per nm²; F bonded to the surface's Ga at 1.96 Å; counted from a metastable form of the clean slab; the search also met a lower product of a reaction, at -4.62 eV in r²SCAN+rVV10; that product may have a partly filled band, so its energy may depend more than usual on the coverage; its class is unchecked against measurements", "r²SCAN+rVV10": -1.18, "rev-vdW-DF2": -0.96, "RPBE-D3": -0.83, "HSE06-D3": -1.11, "ωB97M-V": -1.22}], "agreement": {"margin": 0.05, "all methods": {"on_each_member's_sign": {"agree": 4, "disagree": 0, "too_close_to_tell": 1}, "on_each_pair's_order": {"agree": 8, "disagree": 1, "too_close_to_tell": 1}}, "rev-vdW-DF2 against r²SCAN+rVV10": {"on_each_member's_sign": {"agree": 5, "disagree": 0}, "on_each_pair's_order": {"agree": 9, "disagree": 0, "too_close_to_tell": 1}, "mean_difference": 0.192, "mean_absolute_difference_as_percent_of_the_mean_size": 25.5, "mean_absolute_difference_in_changes_between_members_as_percent_of_their_mean_size": 12.0}, "RPBE-D3 against r²SCAN+rVV10": {"on_each_member's_sign": {"agree": 5, "disagree": 0}, "on_each_pair's_order": {"agree": 8, "disagree": 1, "too_close_to_tell": 1}, "mean_difference": 0.364, "mean_absolute_difference_as_percent_of_the_mean_size": 48.4, "mean_absolute_difference_in_changes_between_members_as_percent_of_their_mean_size": 31.6}, "HSE06-D3 against r²SCAN+rVV10": {"on_each_member's_sign": {"agree": 4, "disagree": 0, "too_close_to_tell": 1}, "on_each_pair's_order": {"agree": 8, "disagree": 1, "too_close_to_tell": 1}, "mean_difference": 0.206, "mean_absolute_difference_as_percent_of_the_mean_size": 27.4, "mean_absolute_difference_in_changes_between_members_as_percent_of_their_mean_size": 29.9}, "ωB97M-V against r²SCAN+rVV10": {"on_each_member's_sign": {"agree": 5, "disagree": 0}, "on_each_pair's_order": {"agree": 8, "disagree": 1, "too_close_to_tell": 1}, "mean_difference": 0.116, "mean_absolute_difference_as_percent_of_the_mean_size": 17.6, "mean_absolute_difference_in_changes_between_members_as_percent_of_their_mean_size": 33.3}}}]}